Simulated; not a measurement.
{"series": "Wet etching by H₃O⁺ (hydrolysis), with 3 further water molecules: Si–NHSiH₃, with NH₂ or OH on the centre", "what_changes": "the number of OH groups on the centre", "about": "These values are gathered from the members' own records, and the series may have further members that aren't given here. A pair of members is compared in the methods that have both. The methods disagree on it if two put it in opposite orders, each by more than any stated margin, and it's otherwise too close to tell if one is within that margin. Signs are counted likewise. A percentage is null where the mean size is within the margin. Agreement between methods doesn't show that they're right.", "quantities": [{"quantity": "the free-energy barrier at 25 °C, in kJ/mol, as the largest rise from the separate reactants, their complex or an intermediate", "methods_and_checks": ["Each cluster is a free molecule, whose name gives the bond that breaks after a dash, or as atoms 1 and 2 of its SMILES, and one step's rate isn't a film's etch rate. The functionals' values are def2-TZVPD single points by PySCF 2.15.1, in SMD water unless another continuum is named, on B3LYP-D4's structures, which a learned potential proposed, and with B3LYP-D4's vibrations. Any CCSD(T) is Psi4 1.11's DLPNO, with MP2's correction to the basis limit and ωB97M-V's solvation. The separate reactants are the cluster alone, and the etchant with its waters, each at 1 mol/L but for water, which is pure. Every method's barrier is along the path whose top is the lowest found by ωB97M-V, though it may start from a minimum beside that path, and every method's highest free energy is on that same path, which needn't be the lowest by the other methods. These calculations missed their check against measurements. ωB97M-V's barriers are 13 kJ/mol (17%) off on average for molecules in water, and order 49 of 53 clearly different pairs rightly, but its differences are about as far off as the measured ones are large. Against films' etch rates it's 27 kJ/mol (30%) off for Si, Ge and their compounds, and 44 (54%) too low for metals' oxides. It orders only 24 of 35 clear pairs of films rightly, and wrongly makes nitride faster than silica in dilute HF, and Ge slower than Si in H₂O₂.", "Water's own path also runs in such a bath, so a barrier above water's doesn't mean that this etchant slows the step."]}, {"quantity": "the path's highest free energy above the separate reactants at 25 °C, in kJ/mol", "methods_and_checks": ["Each cluster is a free molecule, whose name gives the bond that breaks after a dash, or as atoms 1 and 2 of its SMILES, and one step's rate isn't a film's etch rate. The functionals' values are def2-TZVPD single points by PySCF 2.15.1, in SMD water unless another continuum is named, on B3LYP-D4's structures, which a learned potential proposed, and with B3LYP-D4's vibrations. Any CCSD(T) is Psi4 1.11's DLPNO, with MP2's correction to the basis limit and ωB97M-V's solvation. The separate reactants are the cluster alone, and the etchant with its waters, each at 1 mol/L but for water, which is pure. Every method's barrier is along the path whose top is the lowest found by ωB97M-V, though it may start from a minimum beside that path, and every method's highest free energy is on that same path, which needn't be the lowest by the other methods. These calculations missed their check against measurements. ωB97M-V's barriers are 13 kJ/mol (17%) off on average for molecules in water, and order 49 of 53 clearly different pairs rightly, but its differences are about as far off as the measured ones are large. Against films' etch rates it's 27 kJ/mol (30%) off for Si, Ge and their compounds, and 44 (54%) too low for metals' oxides. It orders only 24 of 35 clear pairs of films rightly, and wrongly makes nitride faster than silica in dilute HF, and Ge slower than Si in H₂O₂.", "Water's own path also runs in such a bath, so a barrier above water's doesn't mean that this etchant slows the step."], "members": [{"member": "Si(NH₂)₃–NHSiH₃", "ωB97M-V": 1.2, "PBE0-D3(BJ)": -4.2, "r²SCAN-D4": -4.4, "LC-ωPBE-D3(BJ)": -4.1, "CCSD(T)": 5.3, "ωB97M-V in C-PCM": 1.7}, {"member": "Si(NH₂)₂(OH)–NHSiH₃", "ωB97M-V": 1.2, "PBE0-D3(BJ)": 1.4, "r²SCAN-D4": -1.6, "LC-ωPBE-D3(BJ)": 3.0, "CCSD(T)": 6.9, "ωB97M-V in C-PCM": -1.0}, {"member": "Si(NH₂)(OH)₂–NHSiH₃", "ωB97M-V": 7.8, "PBE0-D3(BJ)": 8.8, "r²SCAN-D4": 4.3, "LC-ωPBE-D3(BJ)": 10.1, "CCSD(T)": 11.8, "ωB97M-V in C-PCM": 9.0}, {"member": "Si(OH)₃–NHSiH₃", "ωB97M-V": 42.5, "PBE0-D3(BJ)": 43.1, "r²SCAN-D4": 37.5, "LC-ωPBE-D3(BJ)": 47.5, "CCSD(T)": 48.2, "ωB97M-V in C-PCM": 43.0}], "agreement": {"margin": 4.0, "all methods": {"on_each_member's_sign": {"agree": 2, "disagree": 1, "too_close_to_tell": 1}, "on_each_pair's_order": {"agree": 5, "disagree": 0, "too_close_to_tell": 1}}, "PBE0-D3(BJ) against ωB97M-V": {"on_each_member's_sign": {"agree": 2, "disagree": 0, "too_close_to_tell": 2}, "on_each_pair's_order": {"agree": 5, "disagree": 0, "too_close_to_tell": 1}, "mean_difference": -0.9, "mean_absolute_difference_as_percent_of_the_mean_size": 13.7, "mean_absolute_difference_in_changes_between_members_as_percent_of_their_mean_size": 15.0}, "r²SCAN-D4 against ωB97M-V": {"on_each_member's_sign": {"agree": 2, "disagree": 0, "too_close_to_tell": 2}, "on_each_pair's_order": {"agree": 5, "disagree": 0, "too_close_to_tell": 1}, "mean_difference": -4.22, "mean_absolute_difference_as_percent_of_the_mean_size": 32.1, "mean_absolute_difference_in_changes_between_members_as_percent_of_their_mean_size": 7.6}, "LC-ωPBE-D3(BJ) against ωB97M-V": {"on_each_member's_sign": {"agree": 2, "disagree": 0, "too_close_to_tell": 2}, "on_each_pair's_order": {"agree": 5, "disagree": 0, "too_close_to_tell": 1}, "mean_difference": 0.95, "mean_absolute_difference_as_percent_of_the_mean_size": 27.3, "mean_absolute_difference_in_changes_between_members_as_percent_of_their_mean_size": 24.1}, "CCSD(T) against ωB97M-V": {"on_each_member's_sign": {"agree": 2, "disagree": 0, "too_close_to_tell": 2}, "on_each_pair's_order": {"agree": 5, "disagree": 0, "too_close_to_tell": 1}, "mean_difference": 4.88, "mean_absolute_difference_as_percent_of_the_mean_size": 37.0, "mean_absolute_difference_in_changes_between_members_as_percent_of_their_mean_size": 5.1}, "ωB97M-V in C-PCM against ωB97M-V": {"on_each_member's_sign": {"agree": 2, "disagree": 0, "too_close_to_tell": 2}, "on_each_pair's_order": {"agree": 5, "disagree": 0, "too_close_to_tell": 1}, "mean_difference": 0.0, "mean_absolute_difference_as_percent_of_the_mean_size": 8.3, "mean_absolute_difference_in_changes_between_members_as_percent_of_their_mean_size": 7.8}}}]}